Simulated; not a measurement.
{"material": "Pm-3m YPt₃(111) on Fm-3m SrS(100)", "family": "metals on semiconductors and insulators", "design": {"substrate": "SrS", "film": "YPt3", "fit": 1}, "method": "One abrupt interface between two stoichiometric slabs in vacuum, at 0 K, with the film strained to the substrate. Each crystal was relaxed beforehand in r²SCAN+rVV10 in VASP. The learned potential PET-MAD ranked its faces and endings, and with D3 chose the arrangement, and but for a ferromagnet set the film's thinning and inner displacements and each slab's far face, which DFT holds as they are. r²SCAN+rVV10 in our DFT code (PAW, 480 eV, dipole correction) relaxed up to 6 Å on each side of the interface, and the same atoms of each slab alone, for up to three pairs of endings. The values are those of the pair with the highest work of separation less what its two cuts cost in the potential. Band edges are those of the unstrained bulk crystals in HSE06, plus any spin–orbit shift from r²SCAN in VASP, lined up by the atoms' potentials in each slab's middle, and followed to the interface along any field there.", "check_against_measurements": {"summary": "The barriers were compared with published measurements on 249 pairs, whatever face was measured and with a pair's two barriers related by its measured gap, and were 0.45 eV off for electrons and 0.53 for holes (root mean square), with the largest misses on wide gaps. Their differences between two substrates under one metal beat predicting none, though for electrons only narrowly without the gaps of over 5 eV, but those between two metals on one substrate didn't: they were 0.44 eV off against 0.38, though 70% of those measured at 0.2 eV or more had the right sign. The works were compared with those of 62 pairs, mostly from liquid drops on ceramics or glass and then raised by 28% (the median by which the solid metals' calculated surface energies exceed their liquids' measured surface tensions), and were 0.76 J/m² too high on average, most of all on nitrides, SiC and diamond, and their differences were worse than predicting none (1.04 against 0.54 J/m²). The dipole is unchecked. Where two metals' barriers were calculated to differ by 0.65 eV or more, the measured difference was typically a third of that, so a ranking of metals is the calculation's, and may not hold in real contacts. The 25 electron barriers that were calculated at 0.6 eV or less, with 1.5 eV or more for holes, were 0.5 eV too low on average. About a fifth of the library was added after this comparison: most of its magnets, ordered alloys and semimetals, every crystal of over 24 atoms, and those with Pr, Nd or a noble gas. Eleven electron barriers with those metals, seven of them Cr's, were then 0.77 eV off, or 0.43 without Cr on BN, which was 2.2 eV too low. Three more were stopped unfinished.", "properties": {"electron barrier": {"bar": "missed, with an error in a change of substrate of 0.63 eV, against a bar of 0.40 and 1.31 for predicting no change", "least_change_taken_as_resolved": "0.65 eV"}, "hole barrier": {"bar": "missed, with an error in a change of substrate of 0.80 eV, against a bar of 0.40 and 1.71 for predicting no change", "least_change_taken_as_resolved": "0.8 eV"}}, "failed": {"a barrier's change between two metals on one substrate": "an error of 0.44 eV, against a bar of 0.40 and 0.38 for predicting no change", "work of separation": "an error in a change of 1.04 J/m², against a bar of 0.45 and 0.54 for predicting no change"}}, "known_limit": "Against measurements of liquid metals on crystals with a gap, this method's works of separation did worse than predicting no change. They are those of ideal, clean faces, and can be many times the measured ones, above all on diamond, SiC and nitrides. Our DFT code often warns that a k-mesh, which is shifted off Γ, lacks the crystal's symmetry. For 107 bulk crystals with that warning, the HSE06 gaps were within 0.1 eV of VASP's. Its effect on the slabs is untested.", "warnings": ["Nothing tests whether the two crystals would react, or whether this interface could be grown. Other faces, endings or oxygen contents can give very different values."], "substrate": {"formula": "SrS", "space_group": "Fm-3m", "lattice_lengths_A": [6.025, 6.025, 6.025], "face": "(100)", "cells_in_the_ending": 1, "outer_planes_before_relaxing": "SrS, SrS at 3.0 Å", "hse06_gap_eV": 3.42, "spin_orbit_coupling_included": true, "bare_ionisation_energy_eV": 5.22, "bare_electron_affinity_eV": 1.8}, "film": {"formula": "YPt3", "space_group": "Pm-3m", "lattice_lengths_A": [4.088, 4.088, 4.088], "face": "(111)", "cells_in_the_ending": 1, "outer_planes_before_relaxing": "YPt₃, YPt₃ at 2.4 Å", "bare_work_function_eV": 4.39}, "fit": "3 cells of YPt₃(111) on 5 of SrS(100), with [10-1] along [001], in 90.7 Å² and 120 atoms; the film is strained by +4.2% and +0.3% in the plane and −1.6% along its normal", "values": {"electron_barrier_eV": 0.84, "hole_barrier_eV": 2.57, "work_of_separation_J_per_m2": 1.2, "shortest_distance_across_A": 2.48, "interface_dipole_eV": 1.75}, "standard_errors": {}, "definitions": {"electron_barrier_eV": "The substrate's conduction edge less the Fermi level.", "hole_barrier_eV": "The Fermi level less the substrate's valence edge.", "work_of_separation_J_per_m2": "The energy to part the interface into two relaxed slabs, with the film still strained.", "shortest_distance_across_A": "The shortest distance between an atom of the substrate and one of the film.", "interface_dipole_eV": "How far joining raises the film's levels against the substrate's, from where a common vacuum level puts them."}, "search": ["the learned potential PET-MAD, with D3's dispersion, relaxed 32 placings, and has a work of separation of 1.22 J/m² for this one", "SrS ends, before relaxing and in one cell of its face, in SrS, SrS at 3.0 Å", "YPt₃ ends, before relaxing and in one cell of its face, in YPt₃, YPt₃ at 2.4 Å"], "other_endings": [], "bonding": "shortest distance across 2.48 Å (Pt–S, the film's atom first); contacts within 1.17 times their covalent radii and 0.7 Å of both atoms' shortest: Pt–S 3.3 per nm² at 2.48–2.61 Å, Y–S 4.4 per nm² at 2.89–3.07 Å, Pt–Sr 7.7 per nm² at 2.89–3.36 Å, Y–Sr 4.4 per nm² at 3.44–3.61 Å", "structure": {"cell_A": [[4.26, 4.26, 0.0], [-12.781, 8.521, 0.0], [0.0, 0.0, 40.32]], "symbols": "Sr S Sr S Sr S Sr S Sr S Sr S Sr S Sr S Sr S Sr S Sr S Sr S Sr S Sr S Sr S Sr S Sr S Sr S Sr S Sr S Sr S Sr S Sr S Sr S Sr S Sr S Sr S Sr S Sr S Sr S Y Pt Pt Pt Y Pt Pt Pt Y Pt Pt Pt Y Pt Pt Pt Y Pt Pt Pt Y Pt Pt Pt Y Pt Pt Pt Y Pt Pt Pt Y Pt Pt Pt Y Pt Pt Pt Y Pt Pt Pt Y Pt Pt Pt Y Pt Pt Pt Y Pt Pt Pt Y Pt Pt Pt", "substrate_atoms": 60, "positions_from_the_learned_potential_A": [[-6.39, 10.65, 6.65], [-12.78, 8.52, 6.6], [-8.52, 8.52, 9.59], [-6.39, 10.65, 9.6], [-6.39, 10.65, 12.61], [-8.52, 8.52, 12.61], [-8.52, 8.52, 15.62], [-6.39, 10.65, 15.62], [-6.46, 10.59, 18.66], [-8.6, 8.47, 18.67], [-8.69, 8.17, 21.67], [-6.64, 10.45, 21.85], [-2.13, 6.39, 6.65], [-4.26, 8.52, 6.6], [-4.26, 4.26, 9.59], [-2.13, 6.39, 9.6], [-2.13, 6.39, 12.61], [-4.26, 4.26, 12.61], [-4.26, 4.26, 15.62], [-2.13, 6.39, 15.62], [-2.14, 6.39, 18.66], [-4.27, 4.25, 18.6], [-4.28, 4.21, 21.59], [-2.16, 6.36, 21.72], [-6.39, 6.39, 6.65], [-8.52, 8.52, 6.6], [-4.26, 8.52, 9.59], [-6.39, 6.39, 9.6], [-6.39, 6.39, 12.61], [-4.26, 8.52, 12.61], [-4.26, 8.52, 15.62], [-6.39, 6.39, 15.62], [-6.5, 6.27, 18.58], [-4.39, 8.42, 18.6], [-4.63, 8.2, 21.56], [-6.68, 5.99, 21.52], [-10.65, 10.65, 6.65], [0.0, 4.26, 6.6], [-12.78, 8.52, 9.59], [2.13, 2.13, 9.6], [-10.65, 10.65, 12.61], [0.0, 0.0, 12.61], [0.0, 0.0, 15.62], [2.13, 2.13, 15.62], [-10.57, 10.72, 18.64], [-12.7, 8.59, 18.66], [0.21, 0.37, 21.65], [-10.38, 10.9, 21.9], [-2.13, 2.13, 6.65], [-4.26, 4.26, 6.6], [0.0, 4.26, 9.59], [-2.13, 2.13, 9.6], [-2.13, 2.13, 12.61], [0.0, 4.26, 12.61], [0.0, 4.26, 15.62], [-2.13, 2.13, 15.62], [-2.02, 2.25, 18.59], [0.12, 4.36, 18.6], [0.36, 4.58, 21.55], [-1.83, 2.49, 21.54], [-0.49, 6.98, 33.72], [-3.33, 7.71, 33.54], [-2.62, 4.85, 33.53], [-5.48, 5.55, 33.54], [-7.11, 5.07, 31.28], [-4.28, 4.32, 31.27], [-4.98, 7.2, 31.28], [-2.09, 6.5, 31.27], [-3.77, 5.99, 28.97], [-0.93, 5.28, 28.97], [-1.64, 8.12, 28.97], [-3.06, 3.15, 28.97], [-0.46, 6.9, 26.67], [-3.22, 7.66, 26.63], [-2.53, 4.82, 26.65], [-5.46, 5.52, 26.7], [-6.96, 5.15, 24.23], [-4.23, 4.32, 24.49], [-4.88, 7.24, 24.43], [-2.2, 6.42, 24.21], [0.93, 1.3, 33.72], [-1.91, 2.03, 33.54], [3.06, 3.43, 33.53], [0.2, 4.13, 33.54], [-1.43, 3.65, 31.28], [1.4, 2.9, 31.27], [0.7, 5.78, 31.28], [-0.67, 0.82, 31.27], [1.91, 4.57, 28.97], [-8.03, 12.38, 28.97], [-0.22, 2.44, 28.97], [-10.16, 10.25, 28.97], [0.98, 1.25, 26.66], [-1.88, 1.99, 26.68], [3.09, 3.33, 26.68], [0.25, 4.01, 26.6], [-1.52, 3.45, 24.24], [1.4, 2.93, 24.24], [0.62, 5.7, 24.41], [-0.72, 0.68, 24.47], [-6.17, 8.4, 33.72], [-9.01, 9.13, 33.54], [-8.3, 6.27, 33.53], [-6.9, 11.23, 33.54], [-8.53, 10.75, 31.28], [-5.7, 10.0, 31.27], [-10.66, 8.62, 31.28], [-7.78, 7.92, 31.27], [-9.45, 7.41, 28.97], [-6.61, 6.7, 28.97], [-7.32, 9.54, 28.97], [-4.48, 8.83, 28.97], [-6.09, 8.39, 26.67], [-8.95, 9.1, 26.68], [-8.27, 6.19, 26.63], [-6.88, 11.17, 26.66], [-8.48, 10.7, 24.23], [-5.55, 10.13, 24.26], [-10.62, 8.57, 24.41], [-7.72, 7.94, 24.46]], "relaxed_positions_A": [[-6.39, 10.65, 6.65], [-12.78, 8.52, 6.6], [-8.52, 8.52, 9.59], [-6.39, 10.65, 9.6], [-6.39, 10.65, 12.61], [-8.52, 8.52, 12.61], [-8.52, 8.52, 15.62], [-6.39, 10.65, 15.62], [-6.45, 10.59, 18.67], [-8.59, 8.47, 18.68], [-8.68, 8.17, 21.7], [-6.62, 10.44, 21.85], [-2.13, 6.39, 6.65], [-4.26, 8.52, 6.6], [-4.26, 4.26, 9.59], [-2.13, 6.39, 9.6], [-2.13, 6.39, 12.61], [-4.26, 4.26, 12.61], [-4.26, 4.26, 15.62], [-2.13, 6.39, 15.62], [-2.14, 6.39, 18.66], [-4.26, 4.25, 18.6], [-4.26, 4.23, 21.6], [-2.14, 6.37, 21.68], [-6.39, 6.39, 6.65], [-8.52, 8.52, 6.6], [-4.26, 8.52, 9.59], [-6.39, 6.39, 9.6], [-6.39, 6.39, 12.61], [-4.26, 8.52, 12.61], [-4.26, 8.52, 15.62], [-6.39, 6.39, 15.62], [-6.49, 6.28, 18.59], [-4.38, 8.42, 18.59], [-4.61, 8.19, 21.57], [-6.66, 6.0, 21.5], [-10.65, 10.65, 6.65], [0.0, 4.26, 6.6], [-12.78, 8.52, 9.59], [2.13, 2.13, 9.6], [-10.65, 10.65, 12.61], [0.0, 0.0, 12.61], [0.0, 0.0, 15.62], [2.13, 2.13, 15.62], [-10.58, 10.71, 18.66], [-12.71, 8.57, 18.66], [0.19, 0.35, 21.67], [-10.4, 10.87, 21.91], [-2.13, 2.13, 6.65], [-4.26, 4.26, 6.6], [0.0, 4.26, 9.59], [-2.13, 2.13, 9.6], [-2.13, 2.13, 12.61], [0.0, 4.26, 12.61], [0.0, 4.26, 15.62], [-2.13, 2.13, 15.62], [-2.03, 2.24, 18.59], [0.13, 4.35, 18.6], [0.35, 4.59, 21.56], [-1.84, 2.49, 21.52], [-0.52, 7.01, 33.69], [-3.35, 7.74, 33.51], [-2.65, 4.88, 33.51], [-5.51, 5.58, 33.52], [-7.13, 5.1, 31.25], [-4.3, 4.35, 31.25], [-5.01, 7.23, 31.25], [-2.12, 6.53, 31.25], [-3.8, 6.03, 28.94], [-0.96, 5.32, 28.94], [-1.67, 8.16, 28.94], [-3.09, 3.18, 28.94], [-0.47, 6.91, 26.65], [-3.22, 7.66, 26.6], [-2.52, 4.85, 26.62], [-5.48, 5.52, 26.66], [-6.98, 5.13, 24.24], [-4.23, 4.32, 24.49], [-4.89, 7.21, 24.43], [-2.2, 6.42, 24.16], [0.9, 1.33, 33.69], [-1.93, 2.06, 33.51], [3.03, 3.46, 33.51], [0.17, 4.16, 33.52], [-1.45, 3.68, 31.25], [1.38, 2.93, 31.25], [0.67, 5.81, 31.25], [-0.7, 0.85, 31.25], [1.88, 4.61, 28.94], [-8.06, 12.42, 28.94], [-0.25, 2.48, 28.94], [-10.19, 10.29, 28.94], [0.97, 1.25, 26.63], [-1.88, 2.01, 26.66], [3.07, 3.35, 26.66], [0.26, 4.01, 26.57], [-1.5, 3.48, 24.25], [1.4, 2.94, 24.22], [0.65, 5.72, 24.41], [-0.72, 0.69, 24.47], [-6.2, 8.43, 33.69], [-9.03, 9.16, 33.51], [-8.33, 6.3, 33.51], [-6.93, 11.26, 33.52], [-8.55, 10.78, 31.25], [-5.72, 10.03, 31.25], [-10.69, 8.65, 31.25], [-7.8, 7.95, 31.25], [-9.48, 7.45, 28.94], [-6.64, 6.74, 28.94], [-7.35, 9.58, 28.94], [-4.51, 8.87, 28.94], [-6.1, 8.39, 26.65], [-8.96, 9.1, 26.65], [-8.31, 6.19, 26.6], [-6.88, 11.17, 26.64], [-8.49, 10.7, 24.26], [-5.56, 10.12, 24.21], [-10.64, 8.56, 24.39], [-7.72, 7.92, 24.46]], "largest_force_eV_per_A": 0.023}, "run_times": ["structure search with the learned potential PET-MAD and D3 (120 atoms): 112 s on 16 vCPUs (AMD EPYC).", "r²SCAN+rVV10 potentials and edges of a bulk crystal in our DFT code (2 atoms): 4 s on 16 vCPUs (AMD EPYC).", "HSE06 band edges of a bulk crystal in our DFT code (2 atoms): 4 s on 16 vCPUs (AMD EPYC).", "r²SCAN+rVV10 relaxation of a slab in our DFT code, 3 runs (60 to 120 atoms): 55 to 1,379 s each on 16 vCPUs (AMD EPYC, Intel Xeon).", "r²SCAN+rVV10 single point of a slab in our DFT code, 3 runs (60 to 120 atoms): 34 to 230 s each on 16 vCPUs (AMD EPYC)."]}